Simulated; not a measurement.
{"material": "F-43m BeS(110) on Pbam Pb₃O₄(100)", "family": "junctions of semiconductors and insulators", "design": {"substrate": "Pb3O4", "film": "BeS", "fit": 1}, "method": "One abrupt interface between two stoichiometric slabs in vacuum, at 0 K, with the film strained to the substrate. Indices are on the axes of each space group's standard setting. Each crystal was relaxed beforehand in r²SCAN+rVV10 in VASP. The learned potential PET-MAD ranked its faces and endings, and with D3 chose the arrangement, and but for magnetic metals and some other magnets set the film's thinning and inner displacements and each slab's far face, which DFT holds as they are. r²SCAN+rVV10 in our DFT code (PAW, 480 eV, dipole correction) relaxed up to 6 Å on each side of the interface, and the same atoms of each slab alone, for up to three pairs of endings. The values are those of the pair with the highest work of separation less the cost of its two cuts, which is the potential's less what the bare slabs gain in DFT. Band edges are those of the unstrained bulk crystals in HSE06, plus any spin–orbit shift from r²SCAN in VASP, lined up by the atoms' potentials in each slab's middle, and followed to the interface along any field there.", "check_against_measurements": {"summary": "The valence offsets were compared with published measurements on 103 pairs, whatever face was measured, and the conduction offsets on 40, many of them derived from measured gaps. They were 0.91 and 0.93 eV off (root mean square). Half of the valence offsets were within 0.38 eV, but 19 missed by over 1 eV, and the worst by 3.9 eV. Sorted afterwards, those with a face that is said to be made neutral by a partly filled plane, or with a warning of a field, did no better than predicting no change, and those with a gap of over 6 eV were about 1.2 eV off. The work and the dipole are unchecked. About a fifth of the library was added after this comparison: most of its magnets, ordered alloys and semimetals, every crystal of over 24 atoms, and those with Pr, Nd or a noble gas.", "properties": {"valence offset": {"bar": "missed, with a mean error in a change of 0.92 eV, against a bar of 0.35 and 1.76 for predicting no change", "least_change_taken_as_resolved": "0.95 eV"}, "conduction offset": {"bar": "missed, with a mean error in a change of 0.70 eV, against a bar of 0.35 and 1.42 for predicting no change", "least_change_taken_as_resolved": "0.95 eV"}}}, "known_limit": "Our DFT code often warns that a k-mesh, which is shifted off Γ, lacks the crystal's symmetry. For 107 bulk crystals with that warning, the HSE06 gaps were within 0.1 eV of VASP's. Its effect on the slabs is untested.", "warnings": ["Nothing tests how far the two crystals would react in time, or whether this interface could be grown. Other faces, endings or oxygen contents can give very different values."], "substrate": {"formula": "Pb3O4", "space_group": "Pbam", "lattice_lengths_A": [6.808, 9.883, 3.439], "face": "(100)", "cells_in_the_ending": 1, "outer_planes_before_relaxing": "O₂, Pb₃ at 1.1 Å, O₂ at 2.2 Å", "on_the_relaxed_bare_face": "each element's outermost atom lies at a depth of 0.0 Å for O and 0.9 Å for Pb", "hse06_gap_eV": 1.74, "r2scan_rvv10_gap_without_spin_orbit_coupling_eV": 1.23, "spin_orbit_coupling_included": true, "bare_ionisation_energy_eV": 6.44, "bare_electron_affinity_eV": 4.7}, "film": {"formula": "BeS", "space_group": "F-43m", "lattice_lengths_A": [4.865, 4.865, 4.865], "face": "(110)", "cells_in_the_ending": 1, "outer_planes_before_relaxing": "BeS, BeS at 1.7 Å", "on_the_relaxed_bare_face": "each element's outermost atom lies at a depth of 0.0 Å for S and 0.5 Å for Be", "note": "The lattice lengths are the unstrained crystal's, and the bare levels the strained film's.", "hse06_gap_eV": 4.08, "r2scan_rvv10_gap_without_spin_orbit_coupling_eV": 3.53, "spin_orbit_coupling_included": false, "bare_ionisation_energy_eV": 7.21, "bare_electron_affinity_eV": 3.13}, "fit": "2 cells of BeS(110) on 1 of Pb₃O₄(100), with [1-10] along [001], in 34.0 Å² and 93 atoms; the film is strained by +1.6% and +0.0% in the plane and −0.3% along its normal", "values": {"valence_offset_eV": 0.19, "conduction_offset_eV": 2.53, "work_of_separation_J_per_m2": 0.71, "shortest_distance_across_A": 1.61, "interface_dipole_eV": 0.96, "alignment": "staggered (type II), with the lower conduction edge in Pb₃O₄ and the higher valence edge in BeS"}, "standard_errors": {}, "definitions": {"valence_offset_eV": "The film's valence edge less the substrate's.", "conduction_offset_eV": "The film's conduction edge less the substrate's.", "work_of_separation_J_per_m2": "The energy to part the interface into two relaxed slabs, with the film still strained.", "shortest_distance_across_A": "The shortest distance between an atom of the substrate and one of the film.", "interface_dipole_eV": "How far joining raises the film's levels against the substrate's, from where a common vacuum level puts them."}, "search": ["the learned potential PET-MAD, with D3's dispersion, relaxed 32 placings, and has a work of separation of 0.79 J/m² for this one", "Pb₃O₄ ends, before relaxing and in one cell of its face, in O₂, Pb₃ at 1.1 Å, O₂ at 2.2 Å", "BeS ends, before relaxing and in one cell of its face, in BeS, BeS at 1.7 Å"], "other_endings": [], "bonding": "shortest distance across 1.61 Å (Be–O, the film's atom first); contacts within 1.17 times their covalent radii and 0.7 Å of both atoms' shortest: Be–O 2.9 per nm² at 1.61 Å, S–Pb 2.9 per nm² at 2.87 Å", "structure": {"cell_A": [[3.439, 0.0, 0.0], [0.0, 9.883, 0.0], [0.0, 0.0, 56.0]], "symbols": "O O Pb Pb Pb O O O O Pb Pb Pb O O O O Pb Pb Pb O O O O Pb Pb Pb O O O O Pb Pb Pb O O O O Pb Pb Pb O O O O Pb Pb Pb O O Be S Be S Be S Be S Be S Be S Be S Be S Be S Be S Be S Be S Be S Be S Be S Be S Be S Be S Be S Be S Be S Be S", "substrate_atoms": 49, "positions_from_the_learned_potential_A": [[1.72, 1.01, 7.26], [0.0, 8.01, 7.29], [1.72, 3.1, 8.31], [0.0, 0.05, 8.18], [1.72, 6.94, 8.27], [0.0, 1.98, 9.31], [1.72, 8.99, 9.35], [1.72, 4.05, 10.55], [3.44, 6.85, 10.64], [1.72, 1.83, 11.64], [0.0, 4.95, 11.67], [1.72, 8.05, 11.67], [0.0, 3.03, 12.67], [1.72, 5.83, 12.77], [1.72, 0.89, 13.96], [0.0, 7.97, 14.05], [1.72, 3.09, 15.01], [0.0, 0.0, 15.06], [1.72, 6.79, 15.12], [0.0, 1.91, 16.07], [1.72, 8.99, 16.17], [1.72, 4.05, 17.36], [0.0, 6.85, 17.46], [1.72, 1.85, 18.42], [0.0, 4.94, 18.47], [1.72, 8.04, 18.52], [0.0, 3.03, 19.48], [1.72, 5.83, 19.58], [1.72, 0.89, 20.76], [0.0, 7.97, 20.86], [1.72, 3.09, 21.82], [0.0, 0.0, 21.87], [1.72, 6.79, 21.93], [0.0, 1.91, 22.88], [1.72, 8.99, 22.98], [1.72, 4.05, 24.17], [0.0, 6.85, 24.27], [1.72, 1.82, 25.18], [0.0, 4.95, 25.26], [1.72, 8.06, 25.3], [0.0, 3.0, 26.24], [1.72, 5.84, 26.37], [1.73, 0.83, 27.69], [0.02, 8.02, 27.78], [1.72, 3.09, 28.45], [0.01, 0.05, 28.9], [1.74, 6.77, 28.67], [0.0, 2.13, 29.47], [1.74, 8.76, 29.92], [1.74, 9.2, 48.25], [0.02, 5.2, 48.74], [0.02, 6.38, 47.01], [1.74, 7.61, 46.96], [1.74, 8.86, 45.23], [0.02, 5.15, 45.26], [0.02, 6.38, 43.55], [1.74, 7.62, 43.55], [1.74, 8.85, 41.83], [0.02, 5.14, 41.83], [0.02, 6.38, 40.12], [1.74, 7.62, 40.12], [1.74, 8.85, 38.4], [0.02, 5.14, 38.4], [0.02, 6.38, 36.69], [1.74, 7.62, 36.69], [1.74, 8.82, 34.93], [0.02, 5.17, 34.98], [0.02, 6.4, 33.22], [1.74, 7.59, 33.18], [1.74, 9.05, 31.48], [0.02, 5.12, 31.48], [1.74, 4.26, 48.25], [0.02, 0.26, 48.74], [0.02, 1.44, 47.01], [1.74, 2.67, 46.96], [1.74, 3.91, 45.23], [0.02, 0.21, 45.26], [0.02, 1.44, 43.55], [1.74, 2.67, 43.55], [1.74, 3.91, 41.83], [0.02, 0.2, 41.83], [0.02, 1.44, 40.12], [1.74, 2.67, 40.12], [1.74, 3.91, 38.4], [0.02, 0.2, 38.4], [0.02, 1.44, 36.69], [1.74, 2.67, 36.69], [1.74, 3.95, 35.03], [0.02, 0.19, 35.01], [0.02, 1.48, 33.34], [1.74, 2.7, 33.35], [1.74, 4.18, 31.99], [0.02, 0.24, 31.77]], "relaxed_positions_A": [[1.72, 1.01, 7.26], [0.0, 8.01, 7.29], [1.72, 3.1, 8.31], [0.0, 0.05, 8.18], [1.72, 6.94, 8.27], [0.0, 1.98, 9.31], [1.72, 8.99, 9.35], [1.72, 4.05, 10.55], [3.44, 6.85, 10.64], [1.72, 1.83, 11.64], [0.0, 4.95, 11.67], [1.72, 8.05, 11.67], [0.0, 3.03, 12.67], [1.72, 5.83, 12.77], [1.72, 0.89, 13.96], [0.0, 7.97, 14.05], [1.72, 3.09, 15.01], [0.0, 0.0, 15.06], [1.72, 6.79, 15.12], [0.0, 1.91, 16.07], [1.72, 8.99, 16.17], [1.72, 4.05, 17.36], [0.0, 6.85, 17.46], [1.72, 1.85, 18.42], [0.0, 4.94, 18.47], [1.72, 8.04, 18.52], [0.0, 3.03, 19.48], [1.72, 5.83, 19.58], [1.72, 0.89, 20.76], [0.0, 7.97, 20.86], [1.72, 3.09, 21.82], [0.0, 0.0, 21.87], [1.72, 6.79, 21.93], [0.0, 1.91, 22.88], [1.72, 8.99, 22.98], [1.72, 4.05, 24.17], [0.0, 6.85, 24.27], [1.72, 1.82, 25.19], [0.0, 4.94, 25.26], [1.72, 8.03, 25.36], [0.0, 3.0, 26.22], [1.72, 5.84, 26.36], [1.73, 0.83, 27.68], [0.01, 8.02, 27.79], [1.73, 3.1, 28.45], [0.01, 0.06, 28.9], [1.73, 6.78, 28.72], [0.01, 2.13, 29.46], [1.73, 8.74, 29.93], [1.73, 9.26, 48.26], [0.02, 5.26, 48.75], [0.02, 6.44, 47.02], [1.74, 7.67, 46.97], [1.74, 8.92, 45.25], [0.02, 5.21, 45.27], [0.02, 6.44, 43.56], [1.74, 7.68, 43.56], [1.74, 8.91, 41.85], [0.02, 5.2, 41.85], [0.02, 6.44, 40.13], [1.74, 7.68, 40.13], [1.74, 8.91, 38.42], [0.02, 5.2, 38.42], [0.02, 6.44, 36.7], [1.74, 7.68, 36.7], [1.74, 8.88, 34.95], [0.02, 5.22, 34.99], [0.02, 6.45, 33.23], [1.74, 7.64, 33.19], [1.73, 9.05, 31.5], [0.02, 5.18, 31.46], [1.73, 4.32, 48.26], [0.02, 0.32, 48.75], [0.02, 1.5, 47.02], [1.74, 2.73, 46.97], [1.74, 3.97, 45.25], [0.02, 0.27, 45.27], [0.02, 1.5, 43.56], [1.74, 2.73, 43.56], [1.74, 3.97, 41.85], [0.02, 0.26, 41.85], [0.02, 1.5, 40.13], [1.74, 2.73, 40.13], [1.74, 3.97, 38.42], [0.02, 0.26, 38.42], [0.02, 1.5, 36.7], [1.74, 2.73, 36.7], [1.74, 4.0, 35.04], [0.02, 0.25, 35.01], [0.02, 1.53, 33.34], [1.74, 2.75, 33.34], [1.74, 4.23, 31.99], [0.01, 0.28, 31.76]], "largest_force_eV_per_A": 0.058}, "run_times": ["structure search with the learned potential PET-MAD and D3 (93 atoms): 190 s on 16 vCPUs (AMD EPYC).", "r²SCAN+rVV10 potentials and edges of a bulk crystal in our DFT code, 2 runs (2 to 14 atoms): 4 to 8 s each on 16 vCPUs (AMD EPYC).", "HSE06 band edges of a bulk crystal in our DFT code, 2 runs (2 to 14 atoms): 6 to 11 s each on 16 vCPUs (AMD EPYC, Intel Xeon).", "r²SCAN+rVV10 relaxation of a slab in our DFT code, 3 runs (44 to 93 atoms): 36 to 374 s each on 16 vCPUs (AMD EPYC).", "r²SCAN+rVV10 single point of a slab in our DFT code, 3 runs (44 to 93 atoms): 22 to 88 s each on 16 vCPUs (AMD EPYC)."]}